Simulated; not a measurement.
{"formula": "Fr2TlBr4", "space_group": "I4/mmm", "property": "Bader charges", "method": {"name": "r²SCAN+rVV10, with Bader's analysis of the density", "program": "our DFT code", "known_error": "In our tests on over 100 crystals, our DFT code's and VASP's mean charges of an element differed by 0.01 e in the median, and by about 0.3 e at most, in perchlorates, where our DFT code's match a calculation with all the electrons."}, "notes": ["Sites are numbered by element in the order of the structure's list, and are given only where an element's atoms differ by 0.05 e or more.", "A Bader charge is not an oxidation state: in a salt it's usually smaller, and in an alloy it also counts how the atoms share the space.", "Our own script averages the atoms' charges, and gives any maximum of the density on a bond between two like atoms of a non-metal or metalloid to those atoms.", "Electrons between the atoms, as in an electride, count as an atom's unless the density has a maximum there.", "The values leave out spin–orbit coupling.", "The remaining notes are on the crystal's structure and ground state.", "Nearly all the compounds of Fr from which the hull is built are copies of like elements' compounds, so a missing competing phase is likelier than usual."], "values": {"mean_charges_e": {"Fr": 0.87, "Tl": 0.88, "Br": -0.65}, "charges_of_unlike_sites_e": {"Br1": -0.57, "Br2": -0.73}, "mean_basin_volumes_Å3": {"Fr": 45.8, "Tl": 22.6, "Br": 41.7}}, "structure": {"cell": {"a": 5.656, "c": 18.461}, "sites": [["Fr", "4e", 0, 0, 0.358], ["Tl", "2a", 0, 0, 0], ["Br", "4c", 0, 0.5, 0], ["Br", "4e", 0, 0, 0.1621]], "relaxed_in": "r²SCAN+rVV10", "starting_structure": "a guess, made by putting other elements into another crystal's structure, with its cell estimated from like compounds, by learned potentials and a fit to DFT's volumes"}, "ground_state": {"method": "r²SCAN+rVV10", "program": "our DFT code", "energy_above_hull_meV_per_atom": 31, "magnetic_order": "none"}, "notes_on_the_results": {"notes": ["The basins leave out 5% of the cell, where the density is under 0.001 electrons per bohr³."]}, "run_times": {"this_property": ["Our DFT code, r²SCAN+rVV10 single point with Bader charges (7 atoms, 392 k-points): 25 s on 4 vCPUs (AMD EPYC)."]}}